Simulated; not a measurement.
{"series": "Thermal ALD on Al₃Ti(110) with Al(CH3)3 and then H2", "what_changes": "the metal's precursor", "about": "These values are gathered from the members' own records, and the series may have further members that aren't given here. A pair of members is compared in the methods that have both. The methods disagree on it if two put it in opposite orders, each by more than any stated margin, and it's otherwise too close to tell if one is within that margin. Signs are counted likewise. A percentage is null where the mean size is within the margin. Agreement between methods doesn't show that they're right.", "quantities": [{"quantity": "the lowest temperature at which the precursor by itself goes on depositing its metal, or a carbide, nitride, oxide or phosphide of it, in K", "methods_and_checks": ["Our own mean-field simulations of thermal ALD on one face of the film, every 25 °C from 50 to 650 °C, with rate constants from plane-wave DFT: rev-vdW-DF2's structures and vibrations, and each functional's single points. Doses are 10 Pa of the precursor for 2 s and 100 Pa of each co-reactant for 10 s. optB88-vdW is close kin to rev-vdW-DF2, and RPBE has no dispersion, which can give a molecule a false barrier to landing. The model has only the film's own surface and buries free carbon only where a quantity says so, so it can miss the decomposition that ends a real window. It assumes that by-products never return, so that an uphill cycle can run, that a dose of Si or B limits itself, and that just one layer of a compound film can react in a cycle, and mixes freely. It also assumes that H and a co-reactant's own species don't crowd the precursor's, though in DFT's layers they do. Many windows rest on that, so a note gives rev-vdW-DF2's value with shared crowding where it differs. Each cycle has its own list of steps, whose choice can change a carbon-bearing precursor's growth hundreds of times, and decide whether there is any. A full layer can jam, since a step's products need their whole size in it, which can give a false lack of growth. Growth can be very sensitive to those sizes: making one residue 7% smaller cut one cycle's a hundredfold, and giving fragments that differ only in H their own sizes, in place of one, moved some onsets by over 200 K, in several functionals alike. Growth counts as the film's where it's near its composition, the precursor doesn't go on depositing with its residues, and no one foreign solid stays favoured, with over one atom a nm² of its foreign elements on the face, through all the doses (in unlimited growth, the precursor's) of the last cycle, or of most of the last ones where they swing. One usually is after some dose, so a real film may be impure. Growth doesn't count as self-limited where a longer dose of the precursor, or of a co-reactant with Al or Zn, was found to raise the deposit steeply, to several layers. All four functionals put every checked deposition from a halide, a carbonyl or RuO4 too far uphill, by about half of its enthalpy's mean size, so a lack of growth, or etching, may be false even where they agree. This model missed our pass mark against published processes (70% of each outcome right, and temperatures within 50 K, better than guessing their median and 75% in order). So did an earlier version, whose cases guided its changes. It ran at its own doses, on flat faces, and is fitted to no case, but wasn't built blind to any. Growth counted, self-limited or not, at any temperature that the paper tried, unless one foreign solid stayed favoured. The figures are rev-vdW-DF2's. Its new cases are too few for a pass. Of 6 processes that grew the metal, it grew it in 3, but all of those are just old cases with one more dose. In 6 that grew an oxide or a nitride, it grew no metal, but nothing else either. For 7 precursors, its temperatures of decomposition were a mean 219 K from the published ones (42% of the absolute temperature; +162 K with its sign), or 120 K (23%; +40 K) if their carbon can become graphite, against 85 K for guessing their median. Many of the published ones are only upper bounds, and one is disputed. On the old cases, which are no test of the changes, it grew the metal in 19 of the 24 that did (RPBE in 4, and rev-vdW-DF2 in 2 if every adsorbate crowds every other), and wrongly in 3 of the 11 that didn't. It was off by 78 K (16%; +58 K) in 18 lowest reported temperatures of growth, against 47 K for guessing, and by 267 K (50%; +255 K) in 8 of decomposition, or 126 K (24%; +37 K) with graphite, against 86 K. Temperatures outside 50 to 650 °C count as those ends, and without graphite 9 of the 15 precursors didn't decompose below 650 °C. Most of the processes that grew the metal burn the ligands of Ru, Rh or Ir, and none confirms the model's growth from a chloride, or of a silicide or an aluminide. The model also missed our pass mark on published processes for Co, Cu, Ni, Pt, W and four nitrides, with no silicide or aluminide among them. They were listed beforehand, but the model was then changed after runs on closely related cycles, and a few weren't calculated. In rev-vdW-DF2 it grew the metal in 13 of 15 that did (7 if every adsorbate crowds every other, and 4 in RPBE), though two of those were only a Cu precursor's own decomposition. The count stayed at 13 until more of nitrogen's steps were added, which made it 14, but that came after these results had been seen, so the gain is no test. It grew the metal in just 2 of 12 more that had been set aside as poorer tests. It grew a conducting nitride in 2 of 10 that did, and only from 450 °C. Of 28 that gave an oxide, another nitride or nothing, it wrongly grew the conductor in 11 (4 with that crowding), and nothing in 14. With O₂ or O₃ as the only co-reactant, all 12 processes of Co, Cu, Ni and W really gave oxides, but it gave the metal in 7. It was off by a mean 122 K (23% of the absolute temperature; +89 K with its sign) in 11 lowest reported temperatures of growth, most of all on the nitrides, against 79 K for guessing their median. In 11 temperatures of decomposition, many only bounds and none on Cu or Ni, it was off by 264 K (51%; +264 K), or 135 K (26%; +84 K) with graphite, against 66 K. Those figures count as 650 °C the 2 that didn't grow below that, and the 7 that didn't decompose (1 with graphite)."], "members": [{"member": "Ti(C6H6)2", "note": "No temperature can be given in rev-vdW-DF2, r²SCAN+rVV10, optB88-vdW and RPBE. The precursor's carbon has no sink in the model's main runs, so any that stays shuts the face, and limits the growth by assumption. A lack of deposition by the precursor alone, or a window's upper end, is therefore no sign that it's stable. Only bare C atoms and chains become graphite, so any other fragments can jam the face, and delay that by over 100 K. Near or below the simulated amounts of C*, DFT's layers rebuild the face or react, so their saturation is unsure, and a real face may go on reacting."}, {"member": "Ti(CH3)2Cp2", "note": "No temperature can be given in rev-vdW-DF2, r²SCAN+rVV10, optB88-vdW and RPBE. The precursor's carbon has no sink in the model's main runs, so any that stays shuts the face, and limits the growth by assumption. A lack of deposition by the precursor alone, or a window's upper end, is therefore no sign that it's stable. In the other limit, if its carbon can also become graphite with no barrier, which may be too easy, the precursor alone first goes on depositing at 400 °C in rev-vdW-DF2. Only bare C atoms and chains become graphite, so any other fragments can jam the face, and delay that by over 100 K. Near or below the simulated amounts of C*, DFT's layers rebuild the face or react, so their saturation is unsure, and a real face may go on reacting."}, {"member": "Ti(CH3)Cl3", "note": "With shared crowding, 448 K. Any metal from the precursor by itself grows at this compound face's rates, though it would soon cover the face, so such growth may be false. The precursor's carbon has no sink in the model's main runs, so any that stays shuts the face, and limits the growth by assumption. A lack of deposition by the precursor alone, or a window's upper end, is therefore no sign that it's stable. In the other limit, if its carbon can also become graphite with no barrier, which may be too easy, the precursor alone first goes on depositing at 125 °C in rev-vdW-DF2. Only bare C atoms and chains become graphite, so any other fragments can jam the face, and delay that by over 100 K. TiCl3 leaves as fast as its vapour pressure in the model allows at 200 to 225 °C in r²SCAN+rVV10; 225 °C in optB88-vdW. That rate is an upper bound, and the pressure can be several powers of ten off, so any etching, onset or end of growth there is unsure. Near or below the simulated amounts of C*, DFT's layers rebuild the face or react, so their saturation is unsure, and a real face may go on reacting.", "rev-vdW-DF2": 473.0, "r²SCAN+rVV10": 498.0, "RPBE": 423.0}, {"member": "Ti(CH3CH(CH3)O)4", "note": "No temperature can be given in rev-vdW-DF2, r²SCAN+rVV10, optB88-vdW and RPBE. The precursor's carbon has no sink in the model's main runs, so any that stays shuts the face, and limits the growth by assumption. A lack of deposition by the precursor alone, or a window's upper end, is therefore no sign that it's stable. In the other limit, if its carbon can also become graphite with no barrier, which may be too easy, the precursor alone still stops up to 650 °C in rev-vdW-DF2. Other residues, or fragments that don't reach bare C, can still shut the face, so that is no sign of stability either. Near or below the simulated amounts of C* and O*, DFT's layers rebuild the face or react, so their saturation is unsure, and a real face may go on reacting."}, {"member": "Ti(N(CH3)2)2Cl2", "note": "No temperature can be given in RPBE. Any metal from the precursor by itself grows at this compound face's rates, though it would soon cover the face, so such growth may be false. The precursor's carbon has no sink in the model's main runs, so any that stays shuts the face, and limits the growth by assumption. A lack of deposition by the precursor alone, or a window's upper end, is therefore no sign that it's stable. In the other limit, if its carbon can also become graphite with no barrier, which may be too easy, the precursor alone first goes on depositing at 300 °C in rev-vdW-DF2. Only bare C atoms and chains become graphite, so any other fragments can jam the face, and delay that by over 100 K. Near or below the simulated amounts of C* and N*, DFT's layers rebuild the face or react, so their saturation is unsure, and a real face may go on reacting.", "rev-vdW-DF2": 598.0}, {"member": "Ti(N(CH3)2)3Cp", "note": "No temperature can be given in rev-vdW-DF2, r²SCAN+rVV10, optB88-vdW and RPBE. The precursor's carbon has no sink in the model's main runs, so any that stays shuts the face, and limits the growth by assumption. A lack of deposition by the precursor alone, or a window's upper end, is therefore no sign that it's stable. In the other limit, if its carbon can also become graphite with no barrier, which may be too easy, the precursor alone still stops up to 650 °C in rev-vdW-DF2. Other residues, or fragments that don't reach bare C, can still shut the face, so that is no sign of stability either. Near or below the simulated amounts of C*, DFT's layers rebuild the face or react, so their saturation is unsure, and a real face may go on reacting."}, {"member": "Ti(N(CH3)2)4", "note": "No temperature can be given in rev-vdW-DF2, r²SCAN+rVV10, optB88-vdW and RPBE. The precursor's carbon has no sink in the model's main runs, so any that stays shuts the face, and limits the growth by assumption. A lack of deposition by the precursor alone, or a window's upper end, is therefore no sign that it's stable. Only bare C atoms and chains become graphite, so any other fragments can jam the face, and delay that by over 100 K. Near or below the simulated amounts of C* and N*, DFT's layers rebuild the face or react, so their saturation is unsure, and a real face may go on reacting."}, {"member": "TiBr4", "note": "TiBr3 leaves as fast as its vapour pressure in the model allows at 200 °C in r²SCAN+rVV10; 200 to 225 °C in optB88-vdW. That rate is an upper bound, and the pressure can be several powers of ten off, so any etching, onset or end of growth there is unsure."}, {"member": "TiCl4", "note": "TiCl3 leaves as fast as its vapour pressure in the model allows at 175 to 200 °C in rev-vdW-DF2; 200 °C in r²SCAN+rVV10; 225 °C in optB88-vdW. That rate is an upper bound, and the pressure can be several powers of ten off, so any etching, onset or end of growth there is unsure."}, {"member": "TiCpCl3", "note": "No temperature can be given in rev-vdW-DF2, r²SCAN+rVV10, optB88-vdW and RPBE. The precursor's carbon has no sink in the model's main runs, so any that stays shuts the face, and limits the growth by assumption. A lack of deposition by the precursor alone, or a window's upper end, is therefore no sign that it's stable. In the other limit, if its carbon can also become graphite with no barrier, which may be too easy, the precursor alone first goes on depositing at 350 °C in rev-vdW-DF2. Only bare C atoms and chains become graphite, so any other fragments can jam the face, and delay that by over 100 K."}, {"member": "TiF4", "note": "That rate is an upper bound, and the pressure can be several powers of ten off, so any etching, onset or end of growth there is unsure."}, {"member": "TiI4", "note": "TiI3 (which is assumed to be as volatile as TiBr3) leaves as fast as its vapour pressure in the model allows at 200 °C in r²SCAN+rVV10; 200 to 225 °C in optB88-vdW. That rate is an upper bound, and the pressure can be several powers of ten off, so any etching, onset or end of growth there is unsure."}]}, {"quantity": "the lowest temperature at which one dose of the precursor by itself leaves a C atom a nm² in broken ligands, in K", "methods_and_checks": ["Our own mean-field simulations of thermal ALD on one face of the film, every 25 °C from 50 to 650 °C, with rate constants from plane-wave DFT: rev-vdW-DF2's structures and vibrations, and each functional's single points. Doses are 10 Pa of the precursor for 2 s and 100 Pa of each co-reactant for 10 s. optB88-vdW is close kin to rev-vdW-DF2, and RPBE has no dispersion, which can give a molecule a false barrier to landing. The model has only the film's own surface and buries free carbon only where a quantity says so, so it can miss the decomposition that ends a real window. It assumes that by-products never return, so that an uphill cycle can run, that a dose of Si or B limits itself, and that just one layer of a compound film can react in a cycle, and mixes freely. It also assumes that H and a co-reactant's own species don't crowd the precursor's, though in DFT's layers they do. Many windows rest on that, so a note gives rev-vdW-DF2's value with shared crowding where it differs. Each cycle has its own list of steps, whose choice can change a carbon-bearing precursor's growth hundreds of times, and decide whether there is any. A full layer can jam, since a step's products need their whole size in it, which can give a false lack of growth. Growth can be very sensitive to those sizes: making one residue 7% smaller cut one cycle's a hundredfold, and giving fragments that differ only in H their own sizes, in place of one, moved some onsets by over 200 K, in several functionals alike. Growth counts as the film's where it's near its composition, the precursor doesn't go on depositing with its residues, and no one foreign solid stays favoured, with over one atom a nm² of its foreign elements on the face, through all the doses (in unlimited growth, the precursor's) of the last cycle, or of most of the last ones where they swing. One usually is after some dose, so a real film may be impure. Growth doesn't count as self-limited where a longer dose of the precursor, or of a co-reactant with Al or Zn, was found to raise the deposit steeply, to several layers. All four functionals put every checked deposition from a halide, a carbonyl or RuO4 too far uphill, by about half of its enthalpy's mean size, so a lack of growth, or etching, may be false even where they agree. This model missed our pass mark against published processes (70% of each outcome right, and temperatures within 50 K, better than guessing their median and 75% in order). So did an earlier version, whose cases guided its changes. It ran at its own doses, on flat faces, and is fitted to no case, but wasn't built blind to any. Growth counted, self-limited or not, at any temperature that the paper tried, unless one foreign solid stayed favoured. The figures are rev-vdW-DF2's. Its new cases are too few for a pass. Of 6 processes that grew the metal, it grew it in 3, but all of those are just old cases with one more dose. In 6 that grew an oxide or a nitride, it grew no metal, but nothing else either. For 7 precursors, its temperatures of decomposition were a mean 219 K from the published ones (42% of the absolute temperature; +162 K with its sign), or 120 K (23%; +40 K) if their carbon can become graphite, against 85 K for guessing their median. Many of the published ones are only upper bounds, and one is disputed. On the old cases, which are no test of the changes, it grew the metal in 19 of the 24 that did (RPBE in 4, and rev-vdW-DF2 in 2 if every adsorbate crowds every other), and wrongly in 3 of the 11 that didn't. It was off by 78 K (16%; +58 K) in 18 lowest reported temperatures of growth, against 47 K for guessing, and by 267 K (50%; +255 K) in 8 of decomposition, or 126 K (24%; +37 K) with graphite, against 86 K. Temperatures outside 50 to 650 °C count as those ends, and without graphite 9 of the 15 precursors didn't decompose below 650 °C. Most of the processes that grew the metal burn the ligands of Ru, Rh or Ir, and none confirms the model's growth from a chloride, or of a silicide or an aluminide. The model also missed our pass mark on published processes for Co, Cu, Ni, Pt, W and four nitrides, with no silicide or aluminide among them. They were listed beforehand, but the model was then changed after runs on closely related cycles, and a few weren't calculated. In rev-vdW-DF2 it grew the metal in 13 of 15 that did (7 if every adsorbate crowds every other, and 4 in RPBE), though two of those were only a Cu precursor's own decomposition. The count stayed at 13 until more of nitrogen's steps were added, which made it 14, but that came after these results had been seen, so the gain is no test. It grew the metal in just 2 of 12 more that had been set aside as poorer tests. It grew a conducting nitride in 2 of 10 that did, and only from 450 °C. Of 28 that gave an oxide, another nitride or nothing, it wrongly grew the conductor in 11 (4 with that crowding), and nothing in 14. With O₂ or O₃ as the only co-reactant, all 12 processes of Co, Cu, Ni and W really gave oxides, but it gave the metal in 7. It was off by a mean 122 K (23% of the absolute temperature; +89 K with its sign) in 11 lowest reported temperatures of growth, most of all on the nitrides, against 79 K for guessing their median. In 11 temperatures of decomposition, many only bounds and none on Cu or Ni, it was off by 264 K (51%; +264 K), or 135 K (26%; +84 K) with graphite, against 66 K. Those figures count as 650 °C the 2 that didn't grow below that, and the 7 that didn't decompose (1 with graphite)."], "members": [{"member": "Ti(C6H6)2", "note": "Perhaps lower in rev-vdW-DF2, r²SCAN+rVV10 and optB88-vdW. The precursor's carbon has no sink in the model's main runs, so any that stays shuts the face, and limits the growth by assumption. A lack of deposition by the precursor alone, or a window's upper end, is therefore no sign that it's stable. Only bare C atoms and chains become graphite, so any other fragments can jam the face, and delay that by over 100 K. Near or below the simulated amounts of C*, DFT's layers rebuild the face or react, so their saturation is unsure, and a real face may go on reacting.", "rev-vdW-DF2": 323.0, "r²SCAN+rVV10": 323.0, "optB88-vdW": 323.0}, {"member": "Ti(CH3)2Cp2", "note": "Perhaps lower in rev-vdW-DF2 and r²SCAN+rVV10. The precursor's carbon has no sink in the model's main runs, so any that stays shuts the face, and limits the growth by assumption. A lack of deposition by the precursor alone, or a window's upper end, is therefore no sign that it's stable. In the other limit, if its carbon can also become graphite with no barrier, which may be too easy, the precursor alone first goes on depositing at 400 °C in rev-vdW-DF2. Only bare C atoms and chains become graphite, so any other fragments can jam the face, and delay that by over 100 K. Near or below the simulated amounts of C*, DFT's layers rebuild the face or react, so their saturation is unsure, and a real face may go on reacting.", "rev-vdW-DF2": 323.0, "r²SCAN+rVV10": 323.0, "optB88-vdW": 348.0}, {"member": "Ti(CH3)Cl3", "note": "Any metal from the precursor by itself grows at this compound face's rates, though it would soon cover the face, so such growth may be false. The precursor's carbon has no sink in the model's main runs, so any that stays shuts the face, and limits the growth by assumption. A lack of deposition by the precursor alone, or a window's upper end, is therefore no sign that it's stable. In the other limit, if its carbon can also become graphite with no barrier, which may be too easy, the precursor alone first goes on depositing at 125 °C in rev-vdW-DF2. Only bare C atoms and chains become graphite, so any other fragments can jam the face, and delay that by over 100 K. TiCl3 leaves as fast as its vapour pressure in the model allows at 200 to 225 °C in r²SCAN+rVV10; 225 °C in optB88-vdW. That rate is an upper bound, and the pressure can be several powers of ten off, so any etching, onset or end of growth there is unsure. Near or below the simulated amounts of C*, DFT's layers rebuild the face or react, so their saturation is unsure, and a real face may go on reacting.", "rev-vdW-DF2": 398.0, "r²SCAN+rVV10": 398.0, "optB88-vdW": 423.0}, {"member": "Ti(CH3CH(CH3)O)4", "note": "Perhaps lower in rev-vdW-DF2 and optB88-vdW. The precursor's carbon has no sink in the model's main runs, so any that stays shuts the face, and limits the growth by assumption. A lack of deposition by the precursor alone, or a window's upper end, is therefore no sign that it's stable. In the other limit, if its carbon can also become graphite with no barrier, which may be too easy, the precursor alone still stops up to 650 °C in rev-vdW-DF2. Other residues, or fragments that don't reach bare C, can still shut the face, so that is no sign of stability either. Near or below the simulated amounts of C* and O*, DFT's layers rebuild the face or react, so their saturation is unsure, and a real face may go on reacting.", "rev-vdW-DF2": 323.0, "r²SCAN+rVV10": 348.0, "optB88-vdW": 323.0}, {"member": "Ti(N(CH3)2)2Cl2", "note": "Perhaps lower in rev-vdW-DF2, r²SCAN+rVV10 and optB88-vdW. With shared crowding, 398 K. Any metal from the precursor by itself grows at this compound face's rates, though it would soon cover the face, so such growth may be false. The precursor's carbon has no sink in the model's main runs, so any that stays shuts the face, and limits the growth by assumption. A lack of deposition by the precursor alone, or a window's upper end, is therefore no sign that it's stable. In the other limit, if its carbon can also become graphite with no barrier, which may be too easy, the precursor alone first goes on depositing at 300 °C in rev-vdW-DF2. Only bare C atoms and chains become graphite, so any other fragments can jam the face, and delay that by over 100 K. Near or below the simulated amounts of C* and N*, DFT's layers rebuild the face or react, so their saturation is unsure, and a real face may go on reacting.", "rev-vdW-DF2": 323.0, "r²SCAN+rVV10": 323.0, "optB88-vdW": 323.0}, {"member": "Ti(N(CH3)2)3Cp", "note": "The precursor's carbon has no sink in the model's main runs, so any that stays shuts the face, and limits the growth by assumption. A lack of deposition by the precursor alone, or a window's upper end, is therefore no sign that it's stable. In the other limit, if its carbon can also become graphite with no barrier, which may be too easy, the precursor alone still stops up to 650 °C in rev-vdW-DF2. Other residues, or fragments that don't reach bare C, can still shut the face, so that is no sign of stability either. Near or below the simulated amounts of C*, DFT's layers rebuild the face or react, so their saturation is unsure, and a real face may go on reacting.", "rev-vdW-DF2": 398.0, "r²SCAN+rVV10": 423.0, "optB88-vdW": 423.0}, {"member": "Ti(N(CH3)2)4", "note": "The precursor's carbon has no sink in the model's main runs, so any that stays shuts the face, and limits the growth by assumption. A lack of deposition by the precursor alone, or a window's upper end, is therefore no sign that it's stable. Only bare C atoms and chains become graphite, so any other fragments can jam the face, and delay that by over 100 K. Near or below the simulated amounts of C* and N*, DFT's layers rebuild the face or react, so their saturation is unsure, and a real face may go on reacting.", "rev-vdW-DF2": 373.0, "r²SCAN+rVV10": 398.0, "optB88-vdW": 373.0}, {"member": "TiCpCl3", "note": "The precursor's carbon has no sink in the model's main runs, so any that stays shuts the face, and limits the growth by assumption. A lack of deposition by the precursor alone, or a window's upper end, is therefore no sign that it's stable. In the other limit, if its carbon can also become graphite with no barrier, which may be too easy, the precursor alone first goes on depositing at 350 °C in rev-vdW-DF2. Only bare C atoms and chains become graphite, so any other fragments can jam the face, and delay that by over 100 K.", "rev-vdW-DF2": 498.0, "r²SCAN+rVV10": 573.0, "optB88-vdW": 548.0}], "agreement": {"all methods": {"on_each_member's_sign": {"agree": 8, "disagree": 0}, "on_each_pair's_order": {"agree": 18, "disagree": 0, "too_close_to_tell": 10}}, "r²SCAN+rVV10 against rev-vdW-DF2": {"on_each_member's_sign": {"agree": 8, "disagree": 0}, "on_each_pair's_order": {"agree": 19, "disagree": 0, "too_close_to_tell": 9}, "mean_difference": 18.8, "mean_absolute_difference_as_percent_of_the_mean_size": 5.1, "mean_absolute_difference_in_changes_between_members_as_percent_of_their_mean_size": 40.0}, "optB88-vdW against rev-vdW-DF2": {"on_each_member's_sign": {"agree": 8, "disagree": 0}, "on_each_pair's_order": {"agree": 18, "disagree": 0, "too_close_to_tell": 10}, "mean_difference": 15.6, "mean_absolute_difference_as_percent_of_the_mean_size": 4.2, "mean_absolute_difference_in_changes_between_members_as_percent_of_their_mean_size": 30.7}}}, {"quantity": "the lowest temperature at which the precursor by itself goes on depositing if its carbon can also become graphite with no barrier, in K", "methods_and_checks": ["Our own mean-field simulations of thermal ALD on one face of the film, every 25 °C from 50 to 650 °C, with rate constants from plane-wave DFT: rev-vdW-DF2's structures and vibrations, and each functional's single points. Doses are 10 Pa of the precursor for 2 s and 100 Pa of each co-reactant for 10 s. optB88-vdW is close kin to rev-vdW-DF2, and RPBE has no dispersion, which can give a molecule a false barrier to landing. The model has only the film's own surface and buries free carbon only where a quantity says so, so it can miss the decomposition that ends a real window. It assumes that by-products never return, so that an uphill cycle can run, that a dose of Si or B limits itself, and that just one layer of a compound film can react in a cycle, and mixes freely. It also assumes that H and a co-reactant's own species don't crowd the precursor's, though in DFT's layers they do. Many windows rest on that, so a note gives rev-vdW-DF2's value with shared crowding where it differs. Each cycle has its own list of steps, whose choice can change a carbon-bearing precursor's growth hundreds of times, and decide whether there is any. A full layer can jam, since a step's products need their whole size in it, which can give a false lack of growth. Growth can be very sensitive to those sizes: making one residue 7% smaller cut one cycle's a hundredfold, and giving fragments that differ only in H their own sizes, in place of one, moved some onsets by over 200 K, in several functionals alike. Growth counts as the film's where it's near its composition, the precursor doesn't go on depositing with its residues, and no one foreign solid stays favoured, with over one atom a nm² of its foreign elements on the face, through all the doses (in unlimited growth, the precursor's) of the last cycle, or of most of the last ones where they swing. One usually is after some dose, so a real film may be impure. Growth doesn't count as self-limited where a longer dose of the precursor, or of a co-reactant with Al or Zn, was found to raise the deposit steeply, to several layers. All four functionals put every checked deposition from a halide, a carbonyl or RuO4 too far uphill, by about half of its enthalpy's mean size, so a lack of growth, or etching, may be false even where they agree. This model missed our pass mark against published processes (70% of each outcome right, and temperatures within 50 K, better than guessing their median and 75% in order). So did an earlier version, whose cases guided its changes. It ran at its own doses, on flat faces, and is fitted to no case, but wasn't built blind to any. Growth counted, self-limited or not, at any temperature that the paper tried, unless one foreign solid stayed favoured. The figures are rev-vdW-DF2's. Its new cases are too few for a pass. Of 6 processes that grew the metal, it grew it in 3, but all of those are just old cases with one more dose. In 6 that grew an oxide or a nitride, it grew no metal, but nothing else either. For 7 precursors, its temperatures of decomposition were a mean 219 K from the published ones (42% of the absolute temperature; +162 K with its sign), or 120 K (23%; +40 K) if their carbon can become graphite, against 85 K for guessing their median. Many of the published ones are only upper bounds, and one is disputed. On the old cases, which are no test of the changes, it grew the metal in 19 of the 24 that did (RPBE in 4, and rev-vdW-DF2 in 2 if every adsorbate crowds every other), and wrongly in 3 of the 11 that didn't. It was off by 78 K (16%; +58 K) in 18 lowest reported temperatures of growth, against 47 K for guessing, and by 267 K (50%; +255 K) in 8 of decomposition, or 126 K (24%; +37 K) with graphite, against 86 K. Temperatures outside 50 to 650 °C count as those ends, and without graphite 9 of the 15 precursors didn't decompose below 650 °C. Most of the processes that grew the metal burn the ligands of Ru, Rh or Ir, and none confirms the model's growth from a chloride, or of a silicide or an aluminide. The model also missed our pass mark on published processes for Co, Cu, Ni, Pt, W and four nitrides, with no silicide or aluminide among them. They were listed beforehand, but the model was then changed after runs on closely related cycles, and a few weren't calculated. In rev-vdW-DF2 it grew the metal in 13 of 15 that did (7 if every adsorbate crowds every other, and 4 in RPBE), though two of those were only a Cu precursor's own decomposition. The count stayed at 13 until more of nitrogen's steps were added, which made it 14, but that came after these results had been seen, so the gain is no test. It grew the metal in just 2 of 12 more that had been set aside as poorer tests. It grew a conducting nitride in 2 of 10 that did, and only from 450 °C. Of 28 that gave an oxide, another nitride or nothing, it wrongly grew the conductor in 11 (4 with that crowding), and nothing in 14. With O₂ or O₃ as the only co-reactant, all 12 processes of Co, Cu, Ni and W really gave oxides, but it gave the metal in 7. It was off by a mean 122 K (23% of the absolute temperature; +89 K with its sign) in 11 lowest reported temperatures of growth, most of all on the nitrides, against 79 K for guessing their median. In 11 temperatures of decomposition, many only bounds and none on Cu or Ni, it was off by 264 K (51%; +264 K), or 135 K (26%; +84 K) with graphite, against 66 K. Those figures count as 650 °C the 2 that didn't grow below that, and the 7 that didn't decompose (1 with graphite)."], "members": [{"member": "Ti(C6H6)2", "note": "No temperature can be given in RPBE. The precursor's carbon has no sink in the model's main runs, so any that stays shuts the face, and limits the growth by assumption. A lack of deposition by the precursor alone, or a window's upper end, is therefore no sign that it's stable. Only bare C atoms and chains become graphite, so any other fragments can jam the face, and delay that by over 100 K. Near or below the simulated amounts of C*, DFT's layers rebuild the face or react, so their saturation is unsure, and a real face may go on reacting."}, {"member": "Ti(CH3)2Cp2", "note": "No temperature can be given in RPBE. The precursor's carbon has no sink in the model's main runs, so any that stays shuts the face, and limits the growth by assumption. A lack of deposition by the precursor alone, or a window's upper end, is therefore no sign that it's stable. In the other limit, if its carbon can also become graphite with no barrier, which may be too easy, the precursor alone first goes on depositing at 400 °C in rev-vdW-DF2. Only bare C atoms and chains become graphite, so any other fragments can jam the face, and delay that by over 100 K. Near or below the simulated amounts of C*, DFT's layers rebuild the face or react, so their saturation is unsure, and a real face may go on reacting.", "rev-vdW-DF2": 673.0}, {"member": "Ti(CH3)Cl3", "note": "Any metal from the precursor by itself grows at this compound face's rates, though it would soon cover the face, so such growth may be false. The precursor's carbon has no sink in the model's main runs, so any that stays shuts the face, and limits the growth by assumption. A lack of deposition by the precursor alone, or a window's upper end, is therefore no sign that it's stable. In the other limit, if its carbon can also become graphite with no barrier, which may be too easy, the precursor alone first goes on depositing at 125 °C in rev-vdW-DF2. Only bare C atoms and chains become graphite, so any other fragments can jam the face, and delay that by over 100 K. TiCl3 leaves as fast as its vapour pressure in the model allows at 200 to 225 °C in r²SCAN+rVV10; 225 °C in optB88-vdW. That rate is an upper bound, and the pressure can be several powers of ten off, so any etching, onset or end of growth there is unsure. Near or below the simulated amounts of C*, DFT's layers rebuild the face or react, so their saturation is unsure, and a real face may go on reacting.", "rev-vdW-DF2": 398.0, "optB88-vdW": 398.0, "RPBE": 423.0}, {"member": "Ti(CH3CH(CH3)O)4", "note": "No temperature can be given in rev-vdW-DF2, r²SCAN+rVV10, optB88-vdW and RPBE. The precursor's carbon has no sink in the model's main runs, so any that stays shuts the face, and limits the growth by assumption. A lack of deposition by the precursor alone, or a window's upper end, is therefore no sign that it's stable. In the other limit, if its carbon can also become graphite with no barrier, which may be too easy, the precursor alone still stops up to 650 °C in rev-vdW-DF2. Other residues, or fragments that don't reach bare C, can still shut the face, so that is no sign of stability either. Near or below the simulated amounts of C* and O*, DFT's layers rebuild the face or react, so their saturation is unsure, and a real face may go on reacting."}, {"member": "Ti(N(CH3)2)2Cl2", "note": "No temperature can be given in RPBE. Any metal from the precursor by itself grows at this compound face's rates, though it would soon cover the face, so such growth may be false. The precursor's carbon has no sink in the model's main runs, so any that stays shuts the face, and limits the growth by assumption. A lack of deposition by the precursor alone, or a window's upper end, is therefore no sign that it's stable. In the other limit, if its carbon can also become graphite with no barrier, which may be too easy, the precursor alone first goes on depositing at 300 °C in rev-vdW-DF2. Only bare C atoms and chains become graphite, so any other fragments can jam the face, and delay that by over 100 K. Near or below the simulated amounts of C* and N*, DFT's layers rebuild the face or react, so their saturation is unsure, and a real face may go on reacting.", "rev-vdW-DF2": 573.0, "optB88-vdW": 573.0}, {"member": "Ti(N(CH3)2)3Cp", "note": "No temperature can be given in rev-vdW-DF2, r²SCAN+rVV10, optB88-vdW and RPBE. The precursor's carbon has no sink in the model's main runs, so any that stays shuts the face, and limits the growth by assumption. A lack of deposition by the precursor alone, or a window's upper end, is therefore no sign that it's stable. In the other limit, if its carbon can also become graphite with no barrier, which may be too easy, the precursor alone still stops up to 650 °C in rev-vdW-DF2. Other residues, or fragments that don't reach bare C, can still shut the face, so that is no sign of stability either. Near or below the simulated amounts of C*, DFT's layers rebuild the face or react, so their saturation is unsure, and a real face may go on reacting."}, {"member": "Ti(N(CH3)2)4", "note": "No temperature can be given in r²SCAN+rVV10 and RPBE. With shared crowding, none. The precursor's carbon has no sink in the model's main runs, so any that stays shuts the face, and limits the growth by assumption. A lack of deposition by the precursor alone, or a window's upper end, is therefore no sign that it's stable. Only bare C atoms and chains become graphite, so any other fragments can jam the face, and delay that by over 100 K. Near or below the simulated amounts of C* and N*, DFT's layers rebuild the face or react, so their saturation is unsure, and a real face may go on reacting."}, {"member": "TiCpCl3", "note": "No temperature can be given in RPBE. The precursor's carbon has no sink in the model's main runs, so any that stays shuts the face, and limits the growth by assumption. A lack of deposition by the precursor alone, or a window's upper end, is therefore no sign that it's stable. In the other limit, if its carbon can also become graphite with no barrier, which may be too easy, the precursor alone first goes on depositing at 350 °C in rev-vdW-DF2. Only bare C atoms and chains become graphite, so any other fragments can jam the face, and delay that by over 100 K."}]}, {"quantity": "the width of the film's window of self-limited growth up to 400 °C, in K (25 for each temperature in it)", "methods_and_checks": ["Our own mean-field simulations of thermal ALD on one face of the film, every 25 °C from 50 to 650 °C, with rate constants from plane-wave DFT: rev-vdW-DF2's structures and vibrations, and each functional's single points. Doses are 10 Pa of the precursor for 2 s and 100 Pa of each co-reactant for 10 s. optB88-vdW is close kin to rev-vdW-DF2, and RPBE has no dispersion, which can give a molecule a false barrier to landing. The model has only the film's own surface and buries free carbon only where a quantity says so, so it can miss the decomposition that ends a real window. It assumes that by-products never return, so that an uphill cycle can run, that a dose of Si or B limits itself, and that just one layer of a compound film can react in a cycle, and mixes freely. It also assumes that H and a co-reactant's own species don't crowd the precursor's, though in DFT's layers they do. Many windows rest on that, so a note gives rev-vdW-DF2's value with shared crowding where it differs. Each cycle has its own list of steps, whose choice can change a carbon-bearing precursor's growth hundreds of times, and decide whether there is any. A full layer can jam, since a step's products need their whole size in it, which can give a false lack of growth. Growth can be very sensitive to those sizes: making one residue 7% smaller cut one cycle's a hundredfold, and giving fragments that differ only in H their own sizes, in place of one, moved some onsets by over 200 K, in several functionals alike. Growth counts as the film's where it's near its composition, the precursor doesn't go on depositing with its residues, and no one foreign solid stays favoured, with over one atom a nm² of its foreign elements on the face, through all the doses (in unlimited growth, the precursor's) of the last cycle, or of most of the last ones where they swing. One usually is after some dose, so a real film may be impure. Growth doesn't count as self-limited where a longer dose of the precursor, or of a co-reactant with Al or Zn, was found to raise the deposit steeply, to several layers. All four functionals put every checked deposition from a halide, a carbonyl or RuO4 too far uphill, by about half of its enthalpy's mean size, so a lack of growth, or etching, may be false even where they agree. This model missed our pass mark against published processes (70% of each outcome right, and temperatures within 50 K, better than guessing their median and 75% in order). So did an earlier version, whose cases guided its changes. It ran at its own doses, on flat faces, and is fitted to no case, but wasn't built blind to any. Growth counted, self-limited or not, at any temperature that the paper tried, unless one foreign solid stayed favoured. The figures are rev-vdW-DF2's. Its new cases are too few for a pass. Of 6 processes that grew the metal, it grew it in 3, but all of those are just old cases with one more dose. In 6 that grew an oxide or a nitride, it grew no metal, but nothing else either. For 7 precursors, its temperatures of decomposition were a mean 219 K from the published ones (42% of the absolute temperature; +162 K with its sign), or 120 K (23%; +40 K) if their carbon can become graphite, against 85 K for guessing their median. Many of the published ones are only upper bounds, and one is disputed. On the old cases, which are no test of the changes, it grew the metal in 19 of the 24 that did (RPBE in 4, and rev-vdW-DF2 in 2 if every adsorbate crowds every other), and wrongly in 3 of the 11 that didn't. It was off by 78 K (16%; +58 K) in 18 lowest reported temperatures of growth, against 47 K for guessing, and by 267 K (50%; +255 K) in 8 of decomposition, or 126 K (24%; +37 K) with graphite, against 86 K. Temperatures outside 50 to 650 °C count as those ends, and without graphite 9 of the 15 precursors didn't decompose below 650 °C. Most of the processes that grew the metal burn the ligands of Ru, Rh or Ir, and none confirms the model's growth from a chloride, or of a silicide or an aluminide. The model also missed our pass mark on published processes for Co, Cu, Ni, Pt, W and four nitrides, with no silicide or aluminide among them. They were listed beforehand, but the model was then changed after runs on closely related cycles, and a few weren't calculated. In rev-vdW-DF2 it grew the metal in 13 of 15 that did (7 if every adsorbate crowds every other, and 4 in RPBE), though two of those were only a Cu precursor's own decomposition. The count stayed at 13 until more of nitrogen's steps were added, which made it 14, but that came after these results had been seen, so the gain is no test. It grew the metal in just 2 of 12 more that had been set aside as poorer tests. It grew a conducting nitride in 2 of 10 that did, and only from 450 °C. Of 28 that gave an oxide, another nitride or nothing, it wrongly grew the conductor in 11 (4 with that crowding), and nothing in 14. With O₂ or O₃ as the only co-reactant, all 12 processes of Co, Cu, Ni and W really gave oxides, but it gave the metal in 7. It was off by a mean 122 K (23% of the absolute temperature; +89 K with its sign) in 11 lowest reported temperatures of growth, most of all on the nitrides, against 79 K for guessing their median. In 11 temperatures of decomposition, many only bounds and none on Cu or Ni, it was off by 264 K (51%; +264 K), or 135 K (26%; +84 K) with graphite, against 66 K. Those figures count as 650 °C the 2 that didn't grow below that, and the 7 that didn't decompose (1 with graphite)."], "members": [{"member": "Ti(C6H6)2", "note": "The precursor's carbon has no sink in the model's main runs, so any that stays shuts the face, and limits the growth by assumption. A lack of deposition by the precursor alone, or a window's upper end, is therefore no sign that it's stable. Only bare C atoms and chains become graphite, so any other fragments can jam the face, and delay that by over 100 K. Near or below the simulated amounts of C*, DFT's layers rebuild the face or react, so their saturation is unsure, and a real face may go on reacting.", "rev-vdW-DF2": 0.0, "r²SCAN+rVV10": 0.0, "optB88-vdW": 0.0, "RPBE": 0.0}, {"member": "Ti(CH3)2Cp2", "note": "The precursor's carbon has no sink in the model's main runs, so any that stays shuts the face, and limits the growth by assumption. A lack of deposition by the precursor alone, or a window's upper end, is therefore no sign that it's stable. In the other limit, if its carbon can also become graphite with no barrier, which may be too easy, the precursor alone first goes on depositing at 400 °C in rev-vdW-DF2. Only bare C atoms and chains become graphite, so any other fragments can jam the face, and delay that by over 100 K. Near or below the simulated amounts of C*, DFT's layers rebuild the face or react, so their saturation is unsure, and a real face may go on reacting.", "rev-vdW-DF2": 0.0, "r²SCAN+rVV10": 0.0, "optB88-vdW": 0.0, "RPBE": 0.0}, {"member": "Ti(CH3)Cl3", "note": "Any metal from the precursor by itself grows at this compound face's rates, though it would soon cover the face, so such growth may be false. The precursor's carbon has no sink in the model's main runs, so any that stays shuts the face, and limits the growth by assumption. A lack of deposition by the precursor alone, or a window's upper end, is therefore no sign that it's stable. In the other limit, if its carbon can also become graphite with no barrier, which may be too easy, the precursor alone first goes on depositing at 125 °C in rev-vdW-DF2. Only bare C atoms and chains become graphite, so any other fragments can jam the face, and delay that by over 100 K. TiCl3 leaves as fast as its vapour pressure in the model allows at 200 to 225 °C in r²SCAN+rVV10; 225 °C in optB88-vdW. That rate is an upper bound, and the pressure can be several powers of ten off, so any etching, onset or end of growth there is unsure. In rev-vdW-DF2 at 225 to 300 °C a dose converts or removes nearly all of the main solid in the one layer within reach, so with a deeper reach it might go on. Near or below the simulated amounts of C*, DFT's layers rebuild the face or react, so their saturation is unsure, and a real face may go on reacting.", "rev-vdW-DF2": 0.0, "r²SCAN+rVV10": 0.0, "optB88-vdW": 0.0, "RPBE": 0.0}, {"member": "Ti(CH3CH(CH3)O)4", "note": "The precursor's carbon has no sink in the model's main runs, so any that stays shuts the face, and limits the growth by assumption. A lack of deposition by the precursor alone, or a window's upper end, is therefore no sign that it's stable. In the other limit, if its carbon can also become graphite with no barrier, which may be too easy, the precursor alone still stops up to 650 °C in rev-vdW-DF2. Other residues, or fragments that don't reach bare C, can still shut the face, so that is no sign of stability either. Near or below the simulated amounts of C* and O*, DFT's layers rebuild the face or react, so their saturation is unsure, and a real face may go on reacting.", "rev-vdW-DF2": 0.0, "r²SCAN+rVV10": 0.0, "optB88-vdW": 0.0, "RPBE": 0.0}, {"member": "Ti(N(CH3)2)2Cl2", "note": "Any metal from the precursor by itself grows at this compound face's rates, though it would soon cover the face, so such growth may be false. The precursor's carbon has no sink in the model's main runs, so any that stays shuts the face, and limits the growth by assumption. A lack of deposition by the precursor alone, or a window's upper end, is therefore no sign that it's stable. In the other limit, if its carbon can also become graphite with no barrier, which may be too easy, the precursor alone first goes on depositing at 300 °C in rev-vdW-DF2. Only bare C atoms and chains become graphite, so any other fragments can jam the face, and delay that by over 100 K. Near or below the simulated amounts of C* and N*, DFT's layers rebuild the face or react, so their saturation is unsure, and a real face may go on reacting.", "rev-vdW-DF2": 0.0, "r²SCAN+rVV10": 0.0, "optB88-vdW": 0.0, "RPBE": 0.0}, {"member": "Ti(N(CH3)2)3Cp", "note": "The precursor's carbon has no sink in the model's main runs, so any that stays shuts the face, and limits the growth by assumption. A lack of deposition by the precursor alone, or a window's upper end, is therefore no sign that it's stable. In the other limit, if its carbon can also become graphite with no barrier, which may be too easy, the precursor alone still stops up to 650 °C in rev-vdW-DF2. Other residues, or fragments that don't reach bare C, can still shut the face, so that is no sign of stability either. Near or below the simulated amounts of C*, DFT's layers rebuild the face or react, so their saturation is unsure, and a real face may go on reacting.", "rev-vdW-DF2": 0.0, "r²SCAN+rVV10": 0.0, "optB88-vdW": 0.0, "RPBE": 0.0}, {"member": "Ti(N(CH3)2)4", "note": "The precursor's carbon has no sink in the model's main runs, so any that stays shuts the face, and limits the growth by assumption. A lack of deposition by the precursor alone, or a window's upper end, is therefore no sign that it's stable. Only bare C atoms and chains become graphite, so any other fragments can jam the face, and delay that by over 100 K. Near or below the simulated amounts of C* and N*, DFT's layers rebuild the face or react, so their saturation is unsure, and a real face may go on reacting.", "rev-vdW-DF2": 0.0, "r²SCAN+rVV10": 0.0, "optB88-vdW": 0.0, "RPBE": 0.0}, {"member": "TiBr4", "note": "TiBr3 leaves as fast as its vapour pressure in the model allows at 175 to 200 °C in rev-vdW-DF2; 200 to 275 °C in r²SCAN+rVV10; 200 to 250 °C in optB88-vdW. That rate is an upper bound, and the pressure can be several powers of ten off, so any etching, onset or end of growth there is unsure. At 350 °C in optB88-vdW the cycles don't settle, but swing, and their mean is given. Such swings need the model's uniform layer, and may not be real. In rev-vdW-DF2 at 250 to 400 °C a dose converts or removes nearly all of the main solid in the one layer within reach, so with a deeper reach it might go on. Near or below the simulated amounts of C*, DFT's layers rebuild the face or react, so their saturation is unsure, and a real face may go on reacting.", "rev-vdW-DF2": 0.0, "r²SCAN+rVV10": 0.0, "optB88-vdW": 0.0, "RPBE": 0.0}, {"member": "TiCl4", "note": "TiCl3 leaves as fast as its vapour pressure in the model allows at 175 to 225 °C in rev-vdW-DF2; 200 to 275 °C in r²SCAN+rVV10; 225 to 275 °C in optB88-vdW. That rate is an upper bound, and the pressure can be several powers of ten off, so any etching, onset or end of growth there is unsure. In rev-vdW-DF2 at 250 to 400 °C a dose converts or removes nearly all of the main solid in the one layer within reach, so with a deeper reach it might go on. Near or below the simulated amounts of C*, DFT's layers rebuild the face or react, so their saturation is unsure, and a real face may go on reacting.", "rev-vdW-DF2": 0.0, "r²SCAN+rVV10": 0.0, "optB88-vdW": 0.0, "RPBE": 0.0}, {"member": "TiCpCl3", "note": "The precursor's carbon has no sink in the model's main runs, so any that stays shuts the face, and limits the growth by assumption. A lack of deposition by the precursor alone, or a window's upper end, is therefore no sign that it's stable. In the other limit, if its carbon can also become graphite with no barrier, which may be too easy, the precursor alone first goes on depositing at 350 °C in rev-vdW-DF2. Only bare C atoms and chains become graphite, so any other fragments can jam the face, and delay that by over 100 K.", "rev-vdW-DF2": 0.0, "r²SCAN+rVV10": 0.0, "optB88-vdW": 0.0, "RPBE": 0.0}, {"member": "TiF4", "note": "That rate is an upper bound, and the pressure can be several powers of ten off, so any etching, onset or end of growth there is unsure. Up to 400 °C the film is etched as TiF3 in only some functionals (400 °C in rev-vdW-DF2; 250 to 400 °C in RPBE), so that may be their error. At 250 °C that gas's vapour pressure is about 1e-7 Pa in rev-vdW-DF2, 1e-10 Pa in r²SCAN+rVV10, 1e-9 Pa in optB88-vdW and 1e1 Pa in RPBE. In rev-vdW-DF2 at 350 to 400 °C a dose converts or removes nearly all of the main solid in the one layer within reach, so with a deeper reach it might go on. Near or below the simulated amounts of C*, DFT's layers rebuild the face or react, so their saturation is unsure, and a real face may go on reacting.", "rev-vdW-DF2": 0.0, "optB88-vdW": 0.0, "RPBE": 0.0}, {"member": "TiI4", "note": "TiI3 (which is assumed to be as volatile as TiBr3) leaves as fast as its vapour pressure in the model allows at 200 to 275 °C in r²SCAN+rVV10; 200 to 225 °C in optB88-vdW. That rate is an upper bound, and the pressure can be several powers of ten off, so any etching, onset or end of growth there is unsure. In rev-vdW-DF2 at 275 to 400 °C a dose converts or removes nearly all of the main solid in the one layer within reach, so with a deeper reach it might go on. Near or below the simulated amounts of C*, DFT's layers rebuild the face or react, so their saturation is unsure, and a real face may go on reacting.", "rev-vdW-DF2": 0.0, "r²SCAN+rVV10": 0.0, "optB88-vdW": 0.0, "RPBE": 0.0}]}]}